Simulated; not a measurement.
{"material": "amorphous Si₇₆Sc₁₉Ti₅ oxide", "family": "silicate, aluminate and oxynitride glasses", "design": {"Al": 0, "Mg": 0, "Sr": 0, "La": 0, "Y": 0, "Sc": 19, "Ta": 0, "Ti": 5, "nitrogen": 0}, "nominal_atomic_percent": {"Si": 26.16, "Sc": 6.54, "Ti": 1.72, "O": 65.58}, "method": "One small cell of this glass, which a learned potential quenched from the melt. r²SCAN in the DFT code relaxed the atoms without spin, in a cell whose volume the potential had set, and HSE06 was run on the result. A gap lies between a cell's highest filled and lowest empty levels at Γ, so tail and defect states count. The formation energy is from the elements' crystals and O₂ and N₂ molecules, with no correction. The quench is many orders of magnitude faster than any real melt's, and the glass has no hydrogen or pores, so a deposited film may be denser or lighter. This composition may crystallise or unmix when it is really melted.", "check_against_measurements": "None of these values has been checked against measurements.", "atoms_in_the_cell": {"O": 52, "Sc": 4, "Si": 21, "Ti": 2}, "shows_crystalline_order": false, "formation_energy_ev_per_atom": -3.011, "r2scan_gap_ev": 3.781, "hse06_gap_ev": 5.099, "relaxation": {"converged": true, "steps": 10, "energy_change_ev": -0.105, "largest_force_left_ev_per_angstrom": 0.038}, "structure_from_the_learned_potential": {"cubic_cell_side_angstrom": 10.567, "positions_angstrom": {"O": [[0.96, 7.437, 8.228], [0.132, 10.07, 8.578], [3.471, 8.712, 5.324], [10.176, 1.358, 6.825], [1.654, 3.115, 1.232], [1.81, 0.392, 0.991], [9.982, 2.081, 9.288], [2.418, 9.443, 7.503], [3.075, 4.893, 10.408], [6.886, 1.651, 9.914], [5.627, 10.346, 8.45], [4.053, 0.788, 5.905], [6.132, 6.899, 4.596], [8.989, 4.26, 8.117], [5.222, 2.695, 1.117], [9.851, 6.224, 6.682], [5.391, 3.505, 8.99], [3.576, 7.192, 0.908], [5.208, 7.703, 6.986], [4.98, 6.437, 9.275], [3.401, 3.442, 7.128], [3.217, 6.551, 3.523], [7.365, 6.314, 7.88], [1.789, 8.439, 2.23], [1.355, 10.561, 5.238], [9.05, 9.532, 3.889], [7.043, 8.861, 2.458], [6.324, 10.44, 5.427], [1.95, 5.621, 6.43], [1.0, 7.985, 5.719], [8.097, 6.497, 1.139], [5.564, 1.948, 3.837], [8.279, 0.19, 8.359], [1.439, 5.819, 1.645], [0.987, 3.702, 7.93], [5.197, 5.163, 6.937], [0.674, 1.377, 3.018], [5.841, 2.571, 6.428], [7.842, 5.037, 5.636], [8.525, 7.037, 3.967], [7.958, 0.735, 1.953], [1.363, 3.162, 5.412], [7.071, 9.742, 10.561], [5.353, 0.208, 1.841], [7.154, 4.923, 3.003], [9.289, 1.602, 4.392], [1.67, 8.848, 10.203], [7.307, 4.028, 0.359], [10.175, 9.487, 1.432], [0.282, 4.522, 10.18], [5.483, 5.566, 1.096], [3.315, 1.734, 2.65]], "Sc": [[4.682, 9.732, 6.871], [8.927, 7.938, 2.184], [7.259, 8.843, 4.481], [4.194, 6.826, 5.196]], "Si": [[2.032, 9.252, 5.838], [5.734, 6.441, 7.849], [6.834, 10.191, 1.534], [6.934, 0.178, 9.265], [0.782, 6.766, 6.76], [1.614, 4.596, 0.569], [1.866, 1.694, 1.966], [10.293, 3.645, 8.912], [4.987, 3.573, 7.395], [2.524, 6.975, 2.143], [4.288, 5.994, 0.108], [4.899, 1.685, 2.364], [7.065, 5.29, 1.386], [6.169, 2.997, 10.37], [8.503, 5.427, 7.089], [5.461, 1.334, 5.36], [1.212, 9.448, 1.082], [9.771, 0.802, 8.268], [1.946, 3.955, 6.688], [7.419, 5.884, 4.291], [1.292, 8.976, 8.657]], "Ti": [[0.382, 1.584, 5.188], [9.458, 0.471, 2.985]]}}, "structure_relaxed_by_dft": {"cubic_cell_side_angstrom": 10.567, "positions_angstrom": {"O": [[0.932, 7.448, 8.218], [0.115, 10.091, 8.599], [3.471, 8.743, 5.293], [10.234, 1.387, 6.833], [1.7, 3.112, 1.236], [1.832, 0.4, 0.981], [9.975, 2.107, 9.287], [2.384, 9.439, 7.479], [3.094, 4.894, 10.404], [6.887, 1.631, 9.99], [5.665, 10.366, 8.43], [4.051, 0.777, 5.954], [6.139, 6.902, 4.608], [8.974, 4.3, 8.148], [5.205, 2.703, 1.156], [9.857, 6.224, 6.663], [5.38, 3.458, 9.024], [3.588, 7.212, 0.875], [5.135, 7.671, 6.993], [5.026, 6.425, 9.283], [3.404, 3.435, 7.127], [3.238, 6.573, 3.49], [7.374, 6.372, 7.844], [1.784, 8.441, 2.205], [1.327, 10.539, 5.198], [9.04, 9.506, 3.834], [7.01, 8.84, 2.428], [6.306, 10.412, 5.418], [1.955, 5.624, 6.426], [1.013, 7.969, 5.692], [8.105, 6.475, 1.161], [5.556, 1.923, 3.861], [8.277, 0.241, 8.335], [1.47, 5.82, 1.632], [0.961, 3.737, 7.91], [5.252, 5.117, 6.968], [0.677, 1.398, 3.021], [5.842, 2.536, 6.455], [7.852, 5.038, 5.634], [8.505, 7.049, 3.953], [7.937, 0.713, 1.995], [1.372, 3.161, 5.396], [7.097, 9.736, 10.552], [5.35, 0.211, 1.831], [7.141, 4.913, 3.022], [9.289, 1.544, 4.415], [1.665, 8.851, 10.192], [7.301, 4.022, 0.378], [10.186, 9.527, 1.434], [0.297, 4.521, 10.191], [5.473, 5.56, 1.121], [3.311, 1.697, 2.694]], "Sc": [[4.646, 9.727, 6.925], [8.914, 7.941, 2.171], [7.252, 8.856, 4.448], [4.178, 6.866, 5.154]], "Si": [[2.021, 9.249, 5.805], [5.736, 6.436, 7.836], [6.82, 10.185, 1.518], [6.952, 0.189, 9.27], [0.788, 6.768, 6.75], [1.641, 4.585, 0.567], [1.874, 1.686, 1.975], [10.287, 3.669, 8.92], [4.994, 3.542, 7.423], [2.541, 6.999, 2.108], [4.304, 5.993, 0.101], [4.888, 1.673, 2.388], [7.054, 5.282, 1.406], [6.161, 2.979, 10.413], [8.501, 5.447, 7.086], [5.451, 1.307, 5.38], [1.208, 9.47, 1.065], [9.779, 0.831, 8.268], [1.944, 3.955, 6.679], [7.416, 5.884, 4.294], [1.273, 8.984, 8.647]], "Ti": [[0.396, 1.582, 5.178], [9.449, 0.47, 2.976]]}}, "run_times": ["a learned potential's quench at 7 K/ps in LAMMPS, 4 melts to a run, 4 runs (398 to 401 atoms): 3,790 to 4,276 s each on 4 vCPUs (AMD EPYC).", "a learned potential's quench of 6 small cells in LAMMPS (81 atoms): 257 s on 4 vCPUs (AMD EPYC).", "r²SCAN relaxation, 6 runs (79 to 81 atoms): 36 to 146 s each on 16 vCPUs (AMD EPYC, Intel Xeon).", "r²SCAN single point, 6 runs (79 to 81 atoms): 6 to 16 s each on 16 vCPUs (AMD EPYC, Intel Xeon).", "HSE06 single point, 6 runs (79 to 81 atoms): 17 to 35 s each on 16 vCPUs (AMD EPYC, Intel Xeon)."]}